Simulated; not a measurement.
{"formula": "LiCmOSe", "space_group": "P4/nmm", "property": "Bader charges", "method": {"name": "r²SCAN, with Bader's analysis of the density", "program": "our DFT code", "known_error": "In our tests on over 100 crystals, our DFT code's and VASP's mean charges of an element differed by 0.01 e in the median, and by about 0.3 e at most, in perchlorates, where our DFT code's match a calculation with all the electrons."}, "notes": ["A Bader charge is not an oxidation state: in a salt it's usually smaller, and in an alloy it also counts how the atoms share the space.", "Our own script averages the atoms' charges, and gives any maximum of the density on a bond between two like atoms of a non-metal or metalloid to those atoms.", "The values leave out spin–orbit coupling.", "The remaining notes are on the crystal's structure and ground state.", "Nearly all the compounds of Cm from which the hull is built are copies of like elements' compounds, so a missing competing phase is likelier than usual.", "The gap in r²SCAN is typically 20 to 30% too narrow, by our tests.", "With spin–orbit coupling a gap in r²SCAN is usually too narrow, so it needn't be nearer the real one than the gap without.", "r²SCAN can choose the wrong magnetic order, or give one to a crystal that really has none."], "values": {"mean_charges_e": {"Li": 0.87, "Cm": 2.02, "O": -1.33, "Se": -1.56}, "mean_basin_volumes_Å3": {"Li": 3.5, "Cm": 18.6, "O": 12.2, "Se": 36.7}}, "structure": {"origin_choice": 2, "cell": {"a": 3.977, "c": 8.987}, "sites": [["Li", "2a", 0.75, 0.25, 0], ["Cm", "2c", 0.25, 0.25, 0.3679], ["O", "2b", 0.75, 0.25, 0.5], ["Se", "2c", 0.25, 0.25, 0.8247]], "relaxed_in": "r²SCAN", "starting_structure": "a guess, made by putting other elements into another crystal's structure, with its cell estimated from like compounds, by learned potentials and a fit to DFT's volumes"}, "ground_state": {"method": "r²SCAN", "program": "our DFT code", "energy_above_hull_meV_per_atom": 0, "magnetic_order": "antiferromagnetic"}, "run_times": {"this_property": ["Our DFT code, r²SCAN single point with Bader charges (8 atoms, 294 k-points, spin-polarised): 74 s on 4 vCPUs (Intel Xeon)."]}}